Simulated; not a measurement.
{"property": "binding of a point defect to a dislocation", "host": "Rh", "host_structure": "fcc", "dislocation": "1/2⟨110⟩ edge dislocation", "burgers_vector": "1/2⟨110⟩, 2.67 Å long", "line": "⟨112⟩", "glide_plane": "{111}", "defect": "Cr in place of Rh", "series": ["Substitutes for Rh, and its vacancy, at the 1/2⟨110⟩ edge dislocation in Rh, by defect", "Cr in place of Rh at the dislocations of Rh, by dislocation", "Substitutional Cr at the 1/2⟨110⟩ edge dislocation in fcc elements, by host"], "definition": "The defect's energy in the perfect crystal less that at its best place found at the core, each over the same cell without it, so that a positive value means attraction. The defect is defined by the atoms added and removed, and may take any shape.", "cell": "A periodic cell of 744 atoms, 9.3 Å long along the line, has two straight dislocations of opposite sign. Each lies 24 Å from the nearest other, and the cell was strained to cancel its mean normal stresses across the line, which leaves shear stresses of up to 1.4 GPa. Like dislocations repeat every 42 Å on a glide plane, which makes a split or spread core narrower than a lone one. One dislocation takes the defect.", "method": "Plane-wave PAW DFT in our DFT code, at 0 K, with no vibrations or spin–orbit coupling. Every run has a cutoff of 330 eV (the middle of its fade, and below the program's default for many elements), with our DFT code's larger frozen core for Rh, and Gaussian smearing of 0.25 eV. PBEsol relaxed the structures, at its own lattice. The values in r²SCAN and RPBE are single points on those, scaled to each one's own volume. Each supercell's energy follows our DFT code's search for lower electronic states, magnetic ones included. The reference is a perfect supercell of 288 atoms with the same length along the line. Forces are under 0.02 eV/Å, with the atoms over 11 Å across the line from the defect held, on a 1×1×2 k-mesh that is shifted by a quarter step. Half-shifted meshes of 1×2×6 and 3×3×7 in the two cells, run from the same moments with no new search, change PBEsol's binding by -0.05 eV, which is added to each method's value. They also decide between places within 0.08 eV.", "search": "At the core the learned potential PET-OMat made 47 relaxations, from unlike sites and from random leaps. DFT relaxed 6 structures: the lowest of those and some sites picked for their strain or bonding. The perfect crystal was searched likewise, with 1 in DFT.", "known_errors": "This kind of calculation narrowly missed its check against measurements. r²SCAN gave 9 of 13 bindings within a factor of 1.5 (median error 18%), while H in Al, N in Fe, O in Ta and Ag in Al were 36 to 70% too weak. Differences between like cases had 13 of 16 signs right, but a median error of 53%, where 50% was allowed. That covers only the hosts Al, Fe, Ni, Cu, Ag, Ta and W. In a test with embedded-atom potentials, this cell bound a vacancy 16% more strongly in Al and 26% more strongly in Cu than a cell over twice as wide. In 5 DFT repeats, a line at least half as long again changed the binding by 0.015 eV (3%) on average. In 11 random cases, a search twice as wide and from another seed changed none by over 0.03 eV (3%). On nine bindings in Al, Cu, Mo and W, eight of them in smaller cells, r²SCAN in VASP differed by 0.012 eV (2%) on average, and by at most 0.035 eV (9%). On 27 in Al, Nb and Ta it differed by 0.029 eV (4%) on average, and most for Fe, whose moments differed too: by 0.12 eV (14%) in Ta, and by 0.23 eV in Nb, where our DFT code found no binding. In 58 tests of r²SCAN, PBEsol and RPBE on small cells, these settings gave forces within 0.5% of those at 600 eV with the default cores.", "binding_energy_eV": {"PBEsol": 0.19, "r²SCAN": 0.11, "RPBE": 0.12}, "agreement": "All find attraction. They span 0.08 eV, or 57% of their mean size.", "by_place": {"about": "PBEsol's binding at each unlike place that it relaxed, on the relaxations' mesh, plus the finer meshes' change of the best place's binding. So the other rows can be 0.1 eV off.", "columns": ["x from the core's middle (Å)", "y", "the clean site's volume (% over the crystal's)", "nearest atoms", "binding (eV)"], "rows": [[-2.4, -3.1, -2.9, "12 Rh at 2.52–2.68 Å", 0.19], [-3.7, -3.1, -3.2, "12 Rh at 2.52–2.67 Å", 0.19], [0.2, -0.9, -1.9, "12 Rh at 2.50–2.77 Å", 0.19], [-4.9, -1.0, -2.3, "11 Rh at 2.47–2.69 Å", 0.15], [18.4, -0.3, 0.0, "12 Rh at 2.63–2.65 Å", 0.0, "between the dislocations"], [-4.1, 1.3, 7.6, "12 Rh at 2.54–3.03 Å", -0.12]]}, "structures_in_PBEsol": {"about": "Of the main states. Atoms are given in Å from the guest, with z along the line, and at the core y normal to {111}. The crystal's nearest neighbours are 2.67 Å apart. A Löwdin charge depends on its basis, and suits only a comparison of the two places.", "clean_core": {"atoms_unlike_the_crystal's_by_common_neighbour_analysis_in_4.63_ang_of_line": {"hcp": 10, "other": 8}}, "at_the_core": {"ang_from_the_core's_middle": 3.9, "side": "the extra half-plane's (compressed)", "clean_site's_Voronoi_volume_percent_over_the_crystal's": -2.9, "nearest_atoms": "12 Rh at 2.52–2.68 Å", "ang_off_its_site": 0.03, "host_atoms_that_moved_over_0.3_bonds": 0, "Lowdin_charge_e": 0.37, "moment_added_to_the_cell_muB": 0.0, "atoms": ["Cr 0.00 0.00 0.00", "Rh 2.52 -0.04 -0.01", "Rh -2.54 0.02 0.03", "Rh -1.24 2.13 0.72", "Rh 1.29 2.15 0.67", "Rh 1.26 -0.03 2.27", "Rh -1.28 -0.02 -2.26", "Rh 1.26 -0.04 -2.29", "Rh -1.28 -0.01 2.30", "Rh 1.24 -2.20 -0.75", "Rh -1.32 -2.18 -0.74", "Rh 0.01 2.13 -1.59", "Rh -0.04 -2.19 1.54", "Rh -2.52 2.21 -1.53", "Rh 0.01 2.18 3.01", "Rh 2.56 -2.24 1.55", "Rh 2.56 2.20 -1.66", "Rh -2.64 -2.17 1.59", "Rh -0.04 -2.22 -3.08"]}, "in_the_perfect_crystal": {"nearest_atoms": "12 Rh at 2.63–2.64 Å", "ang_off_its_site": 0.0, "host_atoms_that_moved_over_0.3_bonds": 0, "Lowdin_charge_e": 0.39, "moment_added_to_the_cell_muB": 0.4, "guest's_Hirshfeld_moment_muB": 0.74, "atoms": ["Cr 0.00 0.00 0.00", "Rh 2.63 0.00 0.00", "Rh -2.63 0.00 0.00", "Rh 0.00 -2.15 1.52", "Rh 1.32 -2.15 -0.76", "Rh 1.32 0.00 2.28", "Rh 0.00 2.15 -1.52", "Rh -1.32 -2.15 -0.76", "Rh -1.32 2.15 0.76", "Rh 1.32 2.15 0.76", "Rh 1.32 0.00 -2.28", "Rh -1.32 0.00 2.28", "Rh -1.32 0.00 -2.28", "Rh 2.67 -2.18 1.54", "Rh -2.67 -2.18 1.54", "Rh 2.67 2.18 -1.54", "Rh -2.67 2.18 -1.54", "Rh 0.00 -2.18 -3.09", "Rh 0.00 2.18 3.09"]}}, "run_times": ["PBEsol relaxation of the host alone in the dipole's cell, with a search for lower electronic states, in our DFT code (744 atoms): 226 s on one H200.", "a search of a defect's sites and shapes, with the learned potential PET-OMat, 2 runs (288 to 744 atoms): 54 to 75 s each on 16 vCPUs (Intel Xeon).", "PBEsol relaxation of the defect in the dipole's cell, with a search for lower electronic states, in our DFT code, 6 runs (744 atoms): 199 to 318 s each on one H100.", "PBEsol single point of the host alone in the dipole's cell, on a finer mesh, in our DFT code (744 atoms): 50 s on one H100.", "PBEsol single point of the defect in the dipole's cell, on a finer mesh, in our DFT code, 3 runs (744 atoms): 54 to 64 s each on one H100.", "r²SCAN single point of the defect in the dipole's cell, with a search for lower electronic states, in our DFT code (744 atoms): 203 s on one H100.", "r²SCAN single point of the host alone in the dipole's cell, with a search for lower electronic states, in our DFT code (744 atoms): 344 s on one H200.", "RPBE single point of the defect in the dipole's cell, with a search for lower electronic states, in our DFT code (744 atoms): 173 s on one H100.", "RPBE single point of the host alone in the dipole's cell, with a search for lower electronic states, in our DFT code (744 atoms): 210 s on one H200.", "PBEsol relaxation of the host alone in the perfect supercell, with a search for lower electronic states, in our DFT code (288 atoms): 783 s on 16 vCPUs (AMD EPYC).", "PBEsol relaxation of the defect in the perfect supercell, with a search for lower electronic states, in our DFT code (288 atoms): 1,228 s on 16 vCPUs (AMD EPYC).", "PBEsol single point of the host alone in the perfect supercell, on a finer mesh, in our DFT code (288 atoms): 35 s on one H200.", "PBEsol single point of the defect in the perfect supercell, on a finer mesh, in our DFT code (288 atoms): 153 s on one H100.", "r²SCAN single point of the defect in the perfect supercell, with a search for lower electronic states, in our DFT code (288 atoms): 1,269 s on 16 vCPUs (AMD EPYC).", "r²SCAN single point of the host alone in the perfect supercell, with a search for lower electronic states, in our DFT code (288 atoms): 1,391 s on 16 vCPUs (AMD EPYC).", "RPBE single point of the defect in the perfect supercell, with a search for lower electronic states, in our DFT code (288 atoms): 1,032 s on 16 vCPUs (AMD EPYC).", "RPBE single point of the host alone in the perfect supercell, with a search for lower electronic states, in our DFT code (288 atoms): 789 s on 16 vCPUs (AMD EPYC)."]}